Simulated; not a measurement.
{"formula": "Y5As2O10Br", "space_group": "C2/m", "property": "lattice thermal conductivity", "of": {"temperature_K": 300}, "method": {"name": "harmonic phonons by finite displacements in r²SCAN", "program": "Our DFT code for the forces and phonopy 4.13 for the interpolation, with our own scripts for the force constants and sums", "known_error": "In our tests of r²SCAN, 11 of 136 crystals with a measured structure had an imaginary mode, and in 7 crystals whose lowest mode was at 20i to 73i cm⁻¹, VASP's lay within 9 cm⁻¹ of it."}, "notes": ["Wavevectors q are in the reciprocal axes of the conventional cell.", "The remaining notes are on the crystal's structure and ground state.", "The gap in r²SCAN is typically 20 to 30% too narrow, by our tests."], "caution": "Some of these results are doubtful; see the notes after them.", "structure": {"cell": {"a": 11.992, "b": 5.542, "c": 8.761, "beta": 115.49}, "sites": [["Y", "2a", 0, 0, 0], ["Y", "4i", 0.257, 0, 0.8809], ["Y", "4i", 0.4999, 0, 0.2895], ["As", "4i", 0.2166, 0, 0.3919], ["O", "4i", 0.3668, 0, 0.4064], ["O", "8j", 0.1194, 0.2525, 0.9117], ["O", "8j", 0.1425, 0.238, 0.2409], ["Br", "2c", 0, 0, 0.5]], "relaxed_in": "r²SCAN", "starting_structure": "a guess, made by putting other elements into another crystal's structure, and relaxing or resizing it with learned potentials"}, "values": {"conductivity_W_per_m_K": null}, "ground_state": {"method": "r²SCAN", "program": "our DFT code", "energy_above_hull_meV_per_atom": 3, "magnetic_order": "none"}, "notes_on_the_results": {"notes": ["No conductivity was calculated, since the Boltzmann equation needs every phonon to be real.", "There are imaginary modes at 2 of the 6 wavevectors that were calculated. The lowest calculated mode is 21i cm⁻¹ at q = (1/2, 1/2, 0). It has 91% of its kinetic energy on Br. Br moves furthest. So the crystal would probably distort at 0 K, unless zero-point motion prevents it. Heat can make such a structure stable, which harmonic phonons can't show."]}, "run_times": {"this_property": ["Our DFT code, r²SCAN single point (18 atoms, 96 k-points): 48 s on 4 vCPUs (Intel Xeon).", "Our DFT code, r²SCAN single point, 144 runs: from 8 s (18 atoms, 96 k-points) to 50 s (36 atoms, 48 k-points) on 16 vCPUs, summing to 67 min.", "Our DFT code, r²SCAN DFPT permittivity and Born charges with their ground state (18 atoms, 45 k-points, further k-points of its own for the field's response): 16 s on 16 vCPUs (AMD EPYC).", "phonopy, phonon spectrum and thermal properties from given force constants (18 atoms): 7 s on 4 vCPUs (AMD EPYC).", "phonopy, phonon density of states from given force constants (18 atoms): 4 s on 4 vCPUs (AMD EPYC).", "Together these used 18 vCPU-hours."]}}